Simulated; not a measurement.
{"formula": "BiRe3O12", "space_group": "R3c", "property": "Bader charges", "method": {"name": "r²SCAN, with Bader's analysis of the density", "program": "our DFT code", "known_error": "In our tests on over 100 crystals, our DFT code's and VASP's mean charges of an element differed by 0.01 e in the median, and by about 0.3 e at most, in perchlorates, where our DFT code's match a calculation with all the electrons."}, "notes": ["Sites are numbered by element in the order of the structure's list, and are given only where an element's atoms differ by 0.05 e or more.", "A Bader charge is not an oxidation state: in a salt it's usually smaller, and in an alloy it also counts how the atoms share the space.", "Our own script averages the atoms' charges, and gives any maximum of the density on a bond between two like atoms of a non-metal or metalloid to those atoms.", "The values leave out spin–orbit coupling.", "The remaining notes are on the crystal's structure and ground state.", "With spin–orbit coupling a gap in r²SCAN is usually too narrow, so it needn't be nearer the real one than the gap without."], "caution": "The crystal's structure or ground state is in some doubt; see the notes after the results.", "structure": {"cell": {"a": 8.873, "c": 32.017}, "sites": [["Bi", "6a", 0, 0, 0], ["Re", "18b", 0.0469, 0.3704, 0.0766], ["O", "18b", 0.0896, 0.5331, 0.5513], ["O", "18b", 0.0849, 0.234, 0.0434], ["O", "18b", 0.0709, 0.238, 0.7568], ["O", "18b", 0.1725, 0.424, 0.1226]], "relaxed_in": "r²SCAN", "starting_structure": "a guess, made by putting other elements into another crystal's structure, and relaxing or resizing it with learned potentials"}, "values": {"mean_charges_e": {"Bi": 2.21, "Re": 2.94, "O": -0.92}, "charges_of_unlike_sites_e": {"O1": -0.83, "O2": -1.03, "O3": -0.79, "O4": -1.02}, "mean_basin_volumes_Å3": {"Bi": 18.0, "Re": 12.0, "O": 18.9}}, "ground_state": {"method": "r²SCAN", "program": "our DFT code", "energy_above_hull_meV_per_atom": 0, "magnetic_order": "none"}, "notes_on_the_results": {"notes": ["The basins leave out 23% of the cell, where the density is under 0.001 electrons per bohr³.", "The remaining notes are on the crystal's structure and ground state.", "The crystal's relaxation moved far from the starting structure.", "The ground state's band edges weren't searched for again with spin–orbit coupling, so its gap with that may be too wide.", "Without spin–orbit coupling, a wide gap in r²SCAN of an oxide of Bi is typically within about 10% of the measured edge of absorption."]}, "run_times": {"this_property": ["Our DFT code, r²SCAN single point with Bader charges (32 atoms, 108 k-points): 33 s on 16 vCPUs (Intel Xeon)."]}}